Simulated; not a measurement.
{"property": "segregation of a dopant, solute or vacancy to a planar fault", "host": "SiC", "host_structure": "zinc-blende", "fault": "antiphase boundary on (1 1 0)", "guest": "S on a site of Si, neutral", "series": ["Guests on sites of Si at the antiphase boundary on (1 1 0) in zinc-blende SiC"], "definition": "A segregation energy is that of the cell with the guest at a site, less that with it at the reference, 8.5 Å from the fault's middle. A negative one means that the fault binds the guest. The two elements change places across the boundary, so that as built like atoms bond, as many of each. As the clean fault relaxed, its two sides moved 0.4 Å sideways from the ideal structure's. The record is for this charge alone, which needn't be the stable one.", "method": "r²SCAN, with plane waves and PAW, in a fixed periodic cell of 352 sites, in which the faults lie 17 Å apart and the guest 10.7 Å from its images. The learned potential PET-MAD, which knows no charge, relaxed 23 starts, with the guest or its neighbours pushed off each site. r²SCAN relaxed every atom, from each ideal site, and from six pushes of the guest or a neighbour, shaken and without symmetry. The plane waves faded out smoothly about a cutoff of 390 eV, with Gaussian smearing of 0.01 eV, and energies are taken to zero width. The k-mesh was 2×2×1, shifted off Γ. The DFT code's search for lower electronic states ran on each final structure, and included magnetic ones. HSE06 and PBEsol repeated the main sites as single points on r²SCAN's structures, at 390 and 390 eV. The structures were scaled by 1.000 for PBEsol, which brings the pure host to that functional's own volume. There is no spin–orbit coupling, and no vibration or temperature. Neighbours are listed out to 2.30 Å, or to 1.22 times the nearest one's distance if that is more.", "known_errors": "No segregation energy has been checked against a measurement. Wider or longer cells moved ten guests' energies by 0.003 eV (3%) on average, and at most by 0.019. A search with about three times the starts, and harder shakes, changed one of 32 cases drawn at random by over 0.01 eV: an interstitial H, by 0.08. None of those guests had a lone pair.", "segregation_energy_on_the_site_nearest_the_fault's_middle_eV": {"r2SCAN": -1.891, "HSE06": -1.886, "PBEsol": -1.807}, "agreement": "The methods agree on the sign. They span 0.084, or 5% of their mean size.", "sites": [{"height_ang": -0.87, "segregation_energy_eV": {"r2SCAN": -1.891, "HSE06": -1.886, "PBEsol": -1.807}, "r2SCAN": {"without_the_guest": {"neighbours_ang": "1 C at 1.869, 2 C at 1.894, 1 Si at 2.290"}, "neighbours_ang": "1 C at 1.808, 1 C at 1.896, 1 Si at 2.225", "move_off_the_site_ang": 0.22, "gap_on_a_mesh_that_misses_the_band_edges_eV": 0.36}}, {"height_ang": -2.32, "segregation_energy_eV": {"r2SCAN": -1.065, "HSE06": -1.047, "PBEsol": -1.108}, "r2SCAN": {"without_the_guest": {"neighbours_ang": "2 C at 1.884, 1 C at 1.900, 1 C at 1.925"}, "neighbours_ang": "2 C at 1.813, 1 C at 1.823", "move_off_the_site_ang": 0.19, "gap_on_a_mesh_that_misses_the_band_edges_eV": 0.3}}, {"height_ang": -3.91, "segregation_energy_eV": {"r2SCAN": -0.068}, "r2SCAN": {"without_the_guest": {"neighbours_ang": "1 C at 1.866, 1 C at 1.881, 2 C at 1.886"}, "neighbours_ang": "1 C at 1.784, 1 C at 1.792, 1 C at 1.803", "move_off_the_site_ang": 0.51, "gap_on_a_mesh_that_misses_the_band_edges_eV": 0.72}}, {"height_ang": -5.43, "segregation_energy_eV": {"r2SCAN": -0.078}, "r2SCAN": {"without_the_guest": {"neighbours_ang": "2 C at 1.886, 1 C at 1.891, 1 C at 1.899"}, "neighbours_ang": "3 C at 1.798", "move_off_the_site_ang": 0.42, "gap_on_a_mesh_that_misses_the_band_edges_eV": 0.58}}, {"height_ang": -6.98, "segregation_energy_eV": {"r2SCAN": 0.024}, "r2SCAN": {"without_the_guest": {"neighbours_ang": "2 C at 1.882, 2 C at 1.887"}, "neighbours_ang": "2 C at 1.796, 1 C at 1.803", "move_off_the_site_ang": 0.52, "gap_on_a_mesh_that_misses_the_band_edges_eV": 0.78}}, {"height_ang": 8.52, "role": "the reference", "stands_at_eV": 0.0, "r2SCAN": {"without_the_guest": {"neighbours_ang": "4 C at 1.888"}, "neighbours_ang": "3 C at 1.802", "move_off_the_site_ang": 0.51, "gap_on_a_mesh_that_misses_the_band_edges_eV": 0.81}}], "relaxation_volume_at_the_reference_from_the_cell's_pressure_r2SCAN_ang3": 1.9, "clean_fault_r2SCAN": {"energy_mJ_per_m2": 2265, "expansion_along_the_normal_ang": 0.091, "volume_for_each_site_ang3": 10.39}, "perfect_crystal_r2SCAN": {"space_group": "F-43m (216)", "unstrained_cell_to_which_the_indices_refer": {"a_ang": 4.356, "b_ang": 4.356, "c_ang": 4.356, "alpha": 90.0, "beta": 90.0, "gamma": 90.0}, "bulk_modulus_at_fixed_shape_and_sites_GPa": 227, "unstrained_gap_eV": 1.72}, "structures_r2SCAN": {"about": "The atoms are those nearest the guest, in Å from it, with z along the fault's normal.", "cell_ang": [[6.161, -8.713, 0.0], [6.161, 8.713, 0.0], [0.0, 0.0, 34.066]], "at_a_height_of_-0.87_ang": ["S 0.000 0.000 0.000", "C -0.090 -0.940 -1.542", "C 1.448 1.220 0.091", "Si -0.063 -1.401 1.728", "C -2.070 1.604 0.162", "C 1.418 1.908 1.530", "Si 1.440 -2.036 -1.508", "Si 2.977 0.120 -0.053", "Si -1.704 -1.993 -1.488", "C -1.644 1.952 1.614", "Si -0.158 0.205 -3.073", "Si 1.368 2.356 -1.521", "C -0.110 -0.261 3.170", "C 1.441 -2.454 1.565", "C -1.643 -2.381 1.520", "Si -3.270 0.240 -0.040", "Si -1.734 2.398 -1.457", "C 1.409 -3.115 0.073", "Si -0.123 3.017 1.692", "C 2.952 -0.929 -1.588"], "at_the_reference": ["S 0.000 0.000 0.000", "C 0.000 1.363 -1.178", "C -1.555 -0.829 0.380", "C 1.555 -0.829 0.380", "C 0.000 1.468 2.075", "Si 1.538 -1.921 -1.169", "Si -1.538 -1.921 -1.169", "Si 0.000 0.247 -2.720", "Si 1.557 2.481 -1.095", "Si -1.556 2.481 -1.095", "Si 1.528 -1.872 1.987", "Si -1.528 -1.872 1.987", "Si 3.088 0.323 0.432", "Si -3.088 0.323 0.432", "C 1.551 -0.813 -2.680", "C -1.551 -0.813 -2.680", "C 0.000 -3.001 -1.142"]}, "run_times": ["r²SCAN relaxation of the perfect crystal, in the DFT code (2 atoms): 8 s on 8 vCPUs (AMD EPYC).", "a search of a boundary's structures on the learned potential PET-MAD (44 atoms): 53 s on 16 vCPUs (Intel Xeon).", "r²SCAN relaxation of a fault, with single points of it and of the perfect crystal, in the DFT code (44 atoms): 201 s on 16 vCPUs (AMD EPYC).", "a search of a guest's sites and forms on the learned potential PET-MAD (352 atoms): 284 s on 16 vCPUs (AMD EPYC).", "r²SCAN runs of the wide cell without a guest, in the DFT code, 2 runs (352 atoms): 29 to 88 s each on 16 vCPUs (AMD EPYC, AMD EPYC 9755).", "r²SCAN relaxation and single point of a guest at one site, in the DFT code, 42 runs (352 atoms): 272 to 3,401 s each on 16 vCPUs (AMD EPYC, AMD EPYC 9R45, Intel Xeon, Intel Xeon 6975P-C, Intel Xeon Platinum 8488C).", "HSE06 single points on r²SCAN's structures, in the DFT code (352 atoms): 62 s on one H100.", "PBEsol search for the perfect crystal's volume, in the DFT code (2 atoms): 3 s on 8 vCPUs (AMD EPYC).", "PBEsol single points on r²SCAN's structures, in the DFT code, 3 runs (352 atoms): 326 to 689 s each on 16 vCPUs (Intel Xeon 6975P-C, Intel Xeon Platinum 8259CL)."]}